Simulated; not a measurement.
{"material": "amorphous Ge₁₃Si₁₂Se₇₅", "family": "chalcogenide glasses", "design": {"Ge": 13, "As": 0, "Sb": 0, "Si": 12, "Ga": 0, "chalcogens": {"Se": 100}}, "nominal_atomic_percent": {"Ge": 13, "Si": 12, "Se": 75.0}, "method": "One small cell of this glass, which a learned potential quenched from the melt. r²SCAN-D3 in the DFT code relaxed the atoms without spin, in a cell whose volume the potential had set, and HSE06 was run on the result. A gap lies between a cell's highest filled and lowest empty levels at Γ. The gap without tail states leaves about four orbitals per hundred atoms out of each band. The formation energy is from the elements' crystals, with no correction. The quench is many orders of magnitude faster than any real melt's, and the glass has no hydrogen or pores, so a deposited film may be denser or lighter. This composition may crystallise or unmix when it is really melted. In tests r²SCAN-D3 lowered the potential's resting cells by 20 to 75 meV/atom, so the potential's structures are approximate.", "check_against_measurements": "None of these values has been checked against measurements.", "atoms_in_the_cell": {"Ge": 10, "Se": 60, "Si": 10}, "shows_crystalline_order": false, "formation_energy_ev_per_atom": -0.214, "r2scan_gap_ev": 1.706, "r2scan_gap_without_tail_states_ev": 2.104, "hse06_gap_ev": 2.333, "hse06_gap_without_tail_states_ev": 2.745, "relaxation": {"converged": true, "steps": 24, "energy_change_ev": -1.631, "largest_force_left_ev_per_angstrom": 0.04}, "structure_from_the_learned_potential": {"cubic_cell_side_angstrom": 13.873, "positions_angstrom": {"Ge": [[8.451, 1.174, 0.631], [1.062, 9.959, 11.161], [13.644, 2.365, 9.978], [4.839, 4.263, 0.167], [4.813, 8.44, 8.018], [10.137, 4.431, 0.299], [1.539, 3.493, 7.959], [1.058, 7.359, 1.28], [9.047, 10.434, 7.965], [7.512, 4.072, 2.678]], "Se": [[9.679, 8.493, 4.927], [11.266, 11.292, 3.104], [1.139, 11.818, 2.46], [0.09, 4.226, 6.231], [6.843, 7.902, 9.164], [6.144, 2.171, 5.447], [13.282, 2.934, 13.539], [1.069, 1.217, 8.361], [10.686, 5.667, 7.124], [8.237, 5.623, 1.061], [4.488, 7.425, 1.821], [8.009, 9.873, 5.877], [10.762, 2.694, 5.362], [4.483, 11.065, 3.715], [3.228, 8.973, 11.131], [1.122, 6.052, 3.267], [7.755, 5.095, 4.854], [0.84, 11.411, 9.312], [11.883, 12.684, 7.683], [4.852, 6.591, 13.544], [2.694, 8.455, 5.39], [10.75, 10.559, 13.161], [1.639, 3.894, 2.477], [5.167, 3.703, 2.439], [12.629, 12.348, 9.871], [6.768, 4.721, 9.062], [2.923, 7.604, 9.248], [13.357, 0.418, 4.359], [4.089, 0.199, 7.405], [11.458, 2.584, 9.072], [8.99, 6.49, 11.502], [12.802, 8.425, 1.348], [6.565, 3.43, 12.633], [1.201, 6.084, 13.161], [8.513, 12.662, 0.876], [3.138, 0.865, 3.772], [2.787, 8.997, 1.444], [3.074, 2.934, 13.114], [9.568, 12.769, 7.994], [11.834, 4.34, 1.981], [6.149, 12.539, 4.54], [4.762, 7.416, 5.877], [10.945, 9.05, 8.276], [13.121, 8.461, 11.351], [11.615, 9.208, 6.041], [0.836, 4.479, 10.019], [10.011, 2.274, 13.118], [6.339, 1.23, 13.411], [4.677, 10.772, 7.615], [8.607, 1.969, 2.844], [3.745, 4.162, 7.446], [12.186, 13.771, 0.803], [8.894, 4.658, 10.038], [6.44, 2.358, 9.198], [1.636, 11.958, 6.128], [0.704, 11.133, 13.165], [11.025, 5.929, 12.513], [13.871, 1.205, 12.019], [7.532, 10.089, 9.767], [11.029, 6.063, 3.454]], "Si": [[12.943, 12.778, 2.703], [11.867, 3.719, 7.092], [5.031, 2.267, 7.428], [4.797, 0.347, 5.249], [3.441, 10.601, 5.71], [10.701, 12.068, 1.02], [10.004, 4.839, 5.114], [12.852, 9.652, 13.299], [1.353, 4.021, 0.209], [1.497, 13.206, 4.232]]}}, "structure_relaxed_by_dft": {"cubic_cell_side_angstrom": 13.873, "positions_angstrom": {"Ge": [[8.329, 0.934, 0.957], [0.607, 9.707, 10.85], [0.021, 2.526, 10.105], [4.883, 4.202, 0.339], [4.368, 8.411, 7.597], [10.242, 4.064, 0.399], [1.741, 3.521, 7.978], [1.201, 7.518, 1.205], [8.957, 10.32, 7.729], [7.583, 4.169, 2.814]], "Se": [[10.072, 8.405, 4.91], [11.629, 11.539, 3.344], [1.423, 12.25, 2.182], [0.162, 4.089, 6.307], [6.489, 7.7, 8.465], [6.525, 2.125, 5.83], [13.381, 2.786, 13.712], [1.306, 1.272, 8.564], [10.878, 5.725, 7.139], [8.519, 5.495, 1.102], [4.772, 7.693, 1.305], [8.421, 10.017, 5.423], [10.69, 2.537, 5.749], [4.51, 11.235, 3.81], [2.723, 8.615, 10.884], [1.211, 6.338, 3.257], [7.957, 5.236, 4.93], [0.437, 10.875, 8.799], [11.476, 12.951, 7.611], [5.13, 6.381, 13.26], [2.034, 8.947, 5.204], [10.532, 10.366, 13.547], [1.842, 4.17, 2.621], [5.212, 4.224, 2.703], [12.816, 12.583, 9.489], [6.228, 4.768, 9.837], [2.522, 7.506, 8.825], [13.642, 0.879, 3.972], [4.131, 0.28, 7.504], [11.659, 2.811, 9.344], [9.314, 6.285, 11.447], [12.986, 8.595, 1.434], [6.557, 3.085, 12.988], [1.201, 6.041, 13.252], [8.519, 12.502, 1.47], [3.495, 1.133, 3.826], [2.962, 9.085, 0.828], [3.095, 2.799, 13.493], [9.241, 12.639, 8.217], [11.84, 3.746, 2.183], [6.237, 12.536, 4.747], [3.942, 7.569, 5.405], [10.929, 9.103, 8.225], [12.671, 8.278, 11.438], [11.86, 9.333, 6.078], [1.212, 4.578, 10.045], [9.776, 1.943, 13.265], [6.199, 0.923, 13.8], [4.353, 10.767, 7.595], [8.457, 1.969, 3.076], [3.785, 4.111, 6.971], [12.143, 13.618, 0.62], [8.545, 5.117, 9.553], [5.851, 2.437, 9.742], [1.531, 12.392, 5.945], [0.418, 11.137, 12.733], [11.169, 5.197, 12.394], [0.269, 1.268, 12.065], [7.338, 9.683, 9.371], [11.501, 5.573, 3.595]], "Si": [[13.173, 13.027, 2.552], [11.975, 3.706, 7.264], [5.089, 2.338, 7.61], [5.024, 0.469, 5.404], [3.184, 10.853, 5.645], [10.733, 11.982, 1.285], [10.151, 4.698, 5.241], [12.673, 9.605, 13.296], [1.379, 4.033, 0.391], [1.731, 13.575, 4.009]]}}, "run_times": ["a learned potential's quench at 0.5 K/ps in LAMMPS, 4 melts to a run, 4 runs (400 atoms): 4,455 to 8,179 s each on 4 vCPUs (AMD EPYC).", "a learned potential's quench of 6 small cells in LAMMPS (80 atoms): 312 s on 4 vCPUs (AMD EPYC).", "r²SCAN-D3 relaxation, 6 runs (80 atoms): 177 to 1,102 s each on 16 vCPUs (Intel Xeon).", "r²SCAN-D3 single point, 6 runs (80 atoms): 18 to 29 s each on 16 vCPUs (Intel Xeon).", "HSE06 single point, 6 runs (80 atoms): 51 to 81 s each on 16 vCPUs (AMD EPYC, Intel Xeon)."]}